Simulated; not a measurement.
{"property": "wetting of a surface by a metal: the energies of its first pseudomorphic layers", "metal": "Re", "substrate": "Cu(100)", "series": ["Whole layers on Cu(100), by the metal", "Whole layers of Re, by the substrate"], "slab": "The slab was cut from the bulk crystal, and its lowest 2 atoms are held. Its cell has 9 atoms.", "method": "Plane-wave PAW DFT, with a dipole correction, a 19×19 k-mesh and 0.15 eV of Gaussian smearing, from which the energies are extrapolated to none. r²SCAN+rVV10 (cutoff 450 eV) chose the structures. PBEsol (420 eV), rev-vdW-DF2 (420 eV) and RPBE (420 eV) relaxed those again wherever they give a value, with no wider search. Each of these has its own lattice constant. In the DFT code each final energy had a search for lower electronic states with collinear spins, which doesn't try every magnetic order. There is no spin–orbit, zero-point or thermal term, and no vibrations were calculated. The free atom is in each method's lowest state, which needn't be the real atom's.", "search": "Each layer has one atom in the face's smallest cell. It was relaxed from each deep hollow of the best stack so far. Each method then relaxed the best again from a shifted start with no symmetry, while the other places may be saddles. The buried layer began as the first, with its atom and the substrate's top one swapped. The face's smallest cell allows nothing with a longer period, such as a slightly denser or looser layer, a dislocation, a ripple, or an alloy or antiferromagnetic order within a layer, any of which could lie lower. The clean face is unreconstructed too, which favours wetting where the real one reconstructs.", "definitions": "A layer's energy is the best stack's with it less the best without it, for each atom, over the unstrained bulk metal. If the first is negative, a whole layer is lower than large islands on this bare surface, so the metal wets it in equilibrium. If it's positive, this pseudomorphic layer alone doesn't wet.", "known_errors": "This method missed our own mark against measurements. In r²SCAN+rVV10 the first layer's sign gave the observed growth in 29 of 35 pairs, and wrongly said 'wets' in 1 and 'does not wet' in 5, while guessing that metals alone are wetted gets 29. Most of the latter misses are cobalt's. Real growth needn't be in equilibrium, and no nitride or carbide was among those pairs. On twelve of their own faces, metals' layers, which should be zero, were within 0.04 eV of it (about 1% of their cohesive energies). The smallest cell can hold a layer that isn't stable. Growing a stack layer by layer can miss a lower one. ", "layers'_energies_over_the_bulk_metal_eV": {"layer 1": {"r²SCAN+rVV10": 1.21, "PBEsol": 1.21, "rev-vdW-DF2": 1.23, "RPBE": 1.27}, "layer 2": {"r²SCAN+rVV10": 0.88, "PBEsol": 0.85, "rev-vdW-DF2": 0.78, "RPBE": 0.66}, "layer 3": {"r²SCAN+rVV10": 0.39, "PBEsol": 0.33, "rev-vdW-DF2": 0.23, "RPBE": 0.1}}, "agreement_on_the_sign": {"layer 1": "all 4 methods agree", "layer 2": "all 4 methods agree", "layer 3": "all 4 methods agree"}, "first_layer's_change_of_the_surface_energy_J_per_m2": {"r²SCAN+rVV10": 3.07, "PBEsol": 3.05, "rev-vdW-DF2": 3.03, "RPBE": 3.01}, "first_layer's_binding_against_free_atoms_eV": {"r²SCAN+rVV10": 6.75, "PBEsol": 7.58, "rev-vdW-DF2": 6.85, "RPBE": 5.78}, "first_layer_buried_under_the_substrate's_top_layer_over_lying_on_it_eV": {"r²SCAN+rVV10": -0.34, "PBEsol": -0.36, "rev-vdW-DF2": -0.38, "RPBE": -0.45}, "free_atom's_unpaired_electrons": {"r²SCAN+rVV10": 5.0, "PBEsol": 5.0, "rev-vdW-DF2": 5.0, "RPBE": 5.0}, "bulk_metal_cohesive_energy_eV": {"r²SCAN+rVV10": 7.96, "PBEsol": 8.79, "rev-vdW-DF2": 8.08, "RPBE": 7.04}, "in_r²SCAN+rVV10": {"surface_cell_ang": [[2.518, 0.0], [0.0, 2.518]], "bulk_metal": "hcp, with a = 2.752 Å and c = 4.453 Å", "principal_strains_of_the_layers_percent": {"against fcc (100) at the same volume per atom": [-8.2, -8.2]}, "clean_slab": {"work_function_eV": 4.64}, "with 1 layer": {"neighbours_beneath_from_the_first_layer_up": ["4 Cu at 2.68 Å, and straight above Cu at a depth of 3.81 Å"], "bader_charges_from_the_first_layer_up_e": [-0.03], "Hirshfeld_moments_from_the_first_layer_up_muB": [0.0], "top_layer's_d_band_centre_within_-10_to_8_eV_of_the_Fermi_level_eV": -1.2, "work_function_eV": 5.58, "atoms_ang": ["Cu 0.000 0.000 2.000", "Cu 1.259 1.259 3.780", "Cu 0.000 0.000 5.567", "Cu 1.259 1.259 7.351", "Cu 0.000 0.000 9.133", "Cu 1.259 1.259 10.916", "Cu 0.000 0.000 12.694", "Cu 1.259 1.259 14.468", "Cu 0.001 0.001 16.280", "Re 1.260 1.260 18.277"]}, "with 2 layers": {"neighbours_beneath_from_the_first_layer_up": ["1 Cu at 2.67 Å and 3 Cu at 2.68 Å, and straight above Cu at a depth of 3.80 Å", "4 Re at 2.80 Å, and straight above Cu at a depth of 4.16 Å"], "bader_charges_from_the_first_layer_up_e": [0.08, -0.06], "Hirshfeld_moments_from_the_first_layer_up_muB": [0.0, 0.0], "top_layer's_d_band_centre_within_-10_to_8_eV_of_the_Fermi_level_eV": -1.36, "work_function_eV": 5.26, "atoms_ang": ["Cu 0.000 0.000 2.000", "Cu 1.259 1.259 3.780", "Cu 0.000 0.000 5.569", "Cu 1.258 1.258 7.354", "Cu -0.001 -0.001 9.138", "Cu 1.258 1.258 10.921", "Cu -0.001 -0.001 12.700", "Cu 1.257 1.257 14.478", "Cu -0.002 -0.002 16.282", "Re 1.257 1.257 18.278", "Re 2.516 2.516 20.444"]}, "with 3 layers": {"neighbours_beneath_from_the_first_layer_up": ["4 Cu at 2.70 Å, and straight above Cu at a depth of 3.83 Å", "4 Re at 2.75 Å, and straight above Cu at a depth of 4.12 Å", "4 Re at 2.73 Å, and straight above Re at a depth of 4.16 Å"], "bader_charges_from_the_first_layer_up_e": [-0.01, 0.14, -0.09], "Hirshfeld_moments_from_the_first_layer_up_muB": [0.0, 0.0, 0.0], "top_layer's_d_band_centre_within_-10_to_8_eV_of_the_Fermi_level_eV": -1.29, "work_function_eV": 5.18, "atoms_ang": ["Cu 0.000 0.000 2.000", "Cu 1.259 1.259 3.780", "Cu 0.001 0.001 5.567", "Cu 1.261 1.261 7.352", "Cu 0.003 0.003 9.136", "Cu 1.263 1.263 10.918", "Cu 0.005 0.005 12.698", "Cu 1.265 1.265 14.476", "Cu 0.007 0.007 16.279", "Re 1.266 1.266 18.306", "Re 2.523 2.523 20.400", "Re 3.782 3.782 22.468"]}, "with the buried layer": {"top_atoms_ang": ["Cu 0.000 0.000 12.698", "Cu 1.259 1.259 14.502", "Re 0.000 0.000 16.515", "Cu 1.259 1.259 18.461"]}}, "run_times": ["r²SCAN+rVV10 relaxation of a bulk metal in the DFT code, 2 runs (1 to 2 atoms): 8 to 15 s each on 8 vCPUs (AMD EPYC).", "r²SCAN+rVV10 relaxation of a clean slab (9 atoms): 85 s on 16 vCPUs (AMD EPYC).", "r²SCAN+rVV10 relaxation of whole layers, with the search for lower states, in the DFT code, 4 runs (10 to 12 atoms): 157 to 263 s each on 8 vCPUs (AMD EPYC).", "r²SCAN+rVV10 relaxation of whole layers from a shifted start, with no symmetry, in the DFT code, 8 runs (10 to 12 atoms): 69 to 192 s each on 8 vCPUs (AMD EPYC).", "PBEsol relaxation of a bulk metal in the DFT code, 2 runs (1 to 2 atoms): 7 to 9 s each on 8 vCPUs (AMD EPYC).", "PBEsol relaxation of a clean slab (9 atoms): 9 s on 16 vCPUs (AMD EPYC).", "PBEsol relaxation of whole layers, with the search for lower states, in the DFT code, 4 runs (10 to 12 atoms): 109 to 136 s each on 8 vCPUs (AMD EPYC).", "PBEsol relaxation of whole layers from a shifted start, with no symmetry, in the DFT code, 4 runs (10 to 12 atoms): 50 to 93 s each on 8 vCPUs (AMD EPYC).", "rev-vdW-DF2 relaxation of a bulk metal in the DFT code, 2 runs (1 to 2 atoms): 8 to 11 s each on 8 vCPUs (AMD EPYC).", "rev-vdW-DF2 relaxation of a clean slab (9 atoms): 8 s on 16 vCPUs (AMD EPYC).", "rev-vdW-DF2 relaxation of whole layers, with the search for lower states, in the DFT code, 4 runs (10 to 12 atoms): 112 to 139 s each on 8 vCPUs (AMD EPYC).", "rev-vdW-DF2 relaxation of whole layers from a shifted start, with no symmetry, in the DFT code, 4 runs (10 to 12 atoms): 56 to 115 s each on 8 vCPUs (AMD EPYC).", "RPBE relaxation of a bulk metal in the DFT code, 2 runs (1 to 2 atoms): 6 to 8 s each on 8 vCPUs (AMD EPYC).", "RPBE relaxation of a clean slab (9 atoms): 9 s on 16 vCPUs (AMD EPYC).", "RPBE relaxation of whole layers, with the search for lower states, in the DFT code, 4 runs (10 to 12 atoms): 97 to 159 s each on 8 vCPUs (AMD EPYC).", "RPBE relaxation of whole layers from a shifted start, with no symmetry, in the DFT code, 4 runs (10 to 12 atoms): 54 to 127 s each on 8 vCPUs (AMD EPYC).", "r²SCAN+rVV10 single point of a clean slab, with the search for lower states, in the DFT code (9 atoms): 59 s on 16 vCPUs (AMD EPYC).", "r²SCAN+rVV10 states of a free atom in the DFT code (1 atoms): 34 s on 8 vCPUs (AMD EPYC).", "PBEsol single point of a clean slab, with the search for lower states, in the DFT code (9 atoms): 33 s on 16 vCPUs (AMD EPYC).", "PBEsol states of a free atom in the DFT code (1 atoms): 11 s on 8 vCPUs (AMD EPYC).", "rev-vdW-DF2 single point of a clean slab, with the search for lower states, in the DFT code (9 atoms): 34 s on 16 vCPUs (AMD EPYC).", "rev-vdW-DF2 states of a free atom in the DFT code (1 atoms): 17 s on 8 vCPUs (AMD EPYC).", "RPBE single point of a clean slab, with the search for lower states, in the DFT code (9 atoms): 40 s on 16 vCPUs (AMD EPYC).", "RPBE states of a free atom in the DFT code (1 atoms): 10 s on 8 vCPUs (AMD EPYC)."]}